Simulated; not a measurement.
{"material": "6H SiC(0001)B on P-3m1 CaMg₂N₂(0001)", "family": "junctions of semiconductors and insulators", "design": {"substrate": "CaMg2N2", "film": "SiC 6H", "fit": 1}, "method": "One abrupt interface between two stoichiometric slabs in vacuum, at 0 K, with the film strained to the substrate. Indices are on the axes of each space group's standard setting. Each crystal was relaxed beforehand in r²SCAN+rVV10 in VASP. The learned potential PET-MAD ranked its faces and endings, and with D3 chose the arrangement, and but for magnetic metals and some other magnets set the film's thinning and inner displacements and each slab's far face, which DFT holds as they are. r²SCAN+rVV10 in our DFT code (PAW, 480 eV, dipole correction) relaxed up to 6 Å on each side of the interface, and the same atoms of each slab alone, for up to three pairs of endings. The values are those of the pair with the highest work of separation less the cost of its two cuts, which is the potential's less what the bare slabs gain in DFT. Band edges are those of the unstrained bulk crystals in HSE06, plus any spin–orbit shift from r²SCAN in VASP, lined up by the atoms' potentials in each slab's middle, and followed to the interface along any field there.", "check_against_measurements": {"summary": "The valence offsets were compared with published measurements on 103 pairs, whatever face was measured, and the conduction offsets on 40, many of them derived from measured gaps. They were 0.91 and 0.93 eV off (root mean square). Half of the valence offsets were within 0.38 eV, but 19 missed by over 1 eV, and the worst by 3.9 eV. Sorted afterwards, those with a face that is said to be made neutral by a partly filled plane, or with a warning of a field, did no better than predicting no change, and those with a gap of over 6 eV were about 1.2 eV off. The work and the dipole are unchecked. About a fifth of the library was added after this comparison: most of its magnets, ordered alloys and semimetals, every crystal of over 24 atoms, and those with Pr, Nd or a noble gas.", "properties": {"valence offset": {"bar": "missed, with a mean error in a change of 0.92 eV, against a bar of 0.35 and 1.76 for predicting no change", "least_change_taken_as_resolved": "0.95 eV"}, "conduction offset": {"bar": "missed, with a mean error in a change of 0.70 eV, against a bar of 0.35 and 1.42 for predicting no change", "least_change_taken_as_resolved": "0.95 eV"}}}, "warnings": ["Nothing tests how far the two crystals would react in time, or whether this interface could be grown. Other faces, endings or oxygen contents can give very different values."], "caution": "Some of these results are doubtful; see the notes after them.", "substrate": {"formula": "CaMg2N2", "space_group": "P-3m1", "lattice_lengths_A": [3.523, 3.523, 6.041], "face": "(0001)", "cells_in_the_ending": 1, "outer_planes_before_relaxing": "Mg, N at 0.6 Å, Ca at 2.2 Å", "on_the_relaxed_bare_face": "each element's outermost atom lies at a depth of 0.0 Å for Mg, 0.6 Å for N and 2.2 Å for Ca", "hse06_gap_eV": 3.31, "r2scan_rvv10_gap_without_spin_orbit_coupling_eV": 2.78, "spin_orbit_coupling_included": false, "bare_ionisation_energy_eV": 3.78, "bare_electron_affinity_eV": 0.47}, "film": {"formula": "SiC", "space_group": "P6_3mc (6H)", "lattice_lengths_A": [3.074, 3.074, 15.086], "face": "(0001)B", "cells_in_the_ending": 4, "outer_planes_before_relaxing": "Si, C₄ at 1.9 Å, Si₄ at 2.5 Å", "on_the_relaxed_bare_face": "each element's outermost atom lies at a depth of 0.0 Å for Si and 0.9 Å for C", "note": "The lattice lengths are the unstrained crystal's, and the bare levels the strained film's.", "hse06_gap_eV": 2.91, "r2scan_rvv10_gap_without_spin_orbit_coupling_eV": 2.36, "spin_orbit_coupling_included": false, "bare_ionisation_energy_eV": 5.75, "bare_electron_affinity_eV": 2.84}, "fit": "4 cells of SiC(0001)B on 3 of CaMg₂N₂(0001), with [2-1-10] along [1-100], in 32.2 Å² and 117 atoms; the film is strained by −0.8% and −0.8% in the plane and +0.2% along its normal", "values": {"valence_offset_eV": -0.72, "conduction_offset_eV": -1.11, "work_of_separation_J_per_m2": 2.82, "shortest_distance_across_A": 1.66, "interface_dipole_eV": 1.25, "alignment": "staggered (type II), with the lower conduction edge in SiC and the higher valence edge in CaMg₂N₂"}, "standard_errors": {"valence_offset_eV": 0.01, "conduction_offset_eV": 0.01, "interface_dipole_eV": 0.02}, "definitions": {"valence_offset_eV": "The film's valence edge less the substrate's.", "conduction_offset_eV": "The film's conduction edge less the substrate's.", "work_of_separation_J_per_m2": "The energy to part the interface into two relaxed slabs, with the film still strained.", "shortest_distance_across_A": "The shortest distance between an atom of the substrate and one of the film.", "interface_dipole_eV": "How far joining raises the film's levels against the substrate's, from where a common vacuum level puts them.", "standard_errors": "Rough allowances for tied endings, a field in a slab, charge in r²SCAN's bands or a semimetal's gap on the k-mesh. They aren't statistical, and leave out the method's own error."}, "search": ["the learned potential PET-MAD, with D3's dispersion, relaxed 30 placings of 3 pairs of endings, and has a work of separation of 2.94 J/m² for this one", "CaMg₂N₂ ends, before relaxing and in one cell of its face, in Mg, N at 0.6 Å, Ca at 2.2 Å", "SiC(0001)B is made neutral by a partly filled outer plane, and ends, before relaxing and in 4 cells of its face, in Si, C₄ at 1.9 Å, Si₄ at 2.5 Å"], "other_endings": ["in the same DFT with SiC ending in another arrangement of the same planes, which ranks 0.03 J/m² behind: valence offset −0.69 eV, conduction offset −1.08 eV, dipole +1.22 eV and work of separation 2.81 J/m², with a bare ionisation energy of 5.69 eV for SiC and Si–N nearest across (its joined cell's furthest atom, of Si, moved 3.60 Å; less sure, for a field in a slab, states deep in a bare slab's gap, a rearranged joined cell and a rearranged bare slab)", "in the same DFT with SiC ending in C₃, Si₄ at 0.6 Å, C₄ at 2.5 Å, which ranks 1.12 J/m² behind: valence offset −0.50 eV, conduction offset −0.89 eV, dipole +3.09 eV and work of separation 1.92 J/m², with a bare ionisation energy of 7.36 eV for SiC and C–Mg nearest across (its joined cell's furthest atom, of Mg, moved 0.21 Å; less sure, for a field in a slab, next to no gap in the joined cell and states deep in a bare slab's gap)", "another pair of endings ties with the first, in this ranking or in the potential's alone, so its values could have come first"], "bonding": "shortest distance across 1.66 Å (Si–N, the film's atom first); contacts within 1.17 times their covalent radii and 0.7 Å of both atoms' shortest: Si–N 3.1 per nm² at 1.66 Å, C–Mg 9.3 per nm² at 2.53–2.54 Å", "structure": {"cell_A": [[0.0, 6.102, 0.0], [-5.285, -3.051, 0.0], [0.0, 0.0, 53.76]], "symbols": "Mg N Ca N Mg Mg N Ca N Mg Mg N Ca N Mg Mg N Ca N Mg Mg N Ca N Mg Mg N Ca N Mg Mg N Ca N Mg Mg N Ca N Mg Mg N Ca N Mg Si Si Si C C C C Si Si Si Si C C C C Si Si Si Si C C C C Si Si Si Si C C C C Si Si Si Si C C C C Si Si Si Si C C C C Si Si Si Si C C C C Si Si Si Si C C C C Si Si Si Si C C C C Si", "substrate_atoms": 45, "positions_from_the_learned_potential_A": [[-1.76, 1.02, 7.27], [-3.52, 2.04, 7.86], [-3.52, 0.0, 9.46], [-1.76, 1.02, 11.09], [-3.52, 2.03, 11.63], [-1.76, 1.02, 13.32], [-3.52, 2.03, 13.88], [-3.52, -0.0, 15.5], [-1.76, 1.02, 17.11], [-3.52, 2.03, 17.67], [-1.76, 1.02, 19.38], [-3.53, 2.05, 19.9], [-3.52, -0.02, 21.53], [-1.76, 1.02, 22.9], [-3.51, 1.6, 23.88], [-3.52, -2.03, 7.27], [-5.28, -1.02, 7.86], [-5.28, -3.05, 9.46], [-3.52, 4.07, 11.09], [-5.28, -1.02, 11.63], [-3.52, -2.03, 13.32], [-0.0, 2.03, 13.88], [0.0, 0.0, 15.5], [-3.52, -2.03, 17.11], [-0.0, 2.03, 17.67], [-3.52, -2.03, 19.34], [-5.27, -1.02, 19.91], [-5.27, -3.04, 21.52], [-3.54, 4.05, 23.3], [-0.4, 2.24, 23.9], [-5.28, 1.02, 7.27], [-1.76, -1.02, 7.86], [-1.75, 3.06, 9.46], [-5.28, 1.02, 11.09], [-1.76, 5.09, 11.63], [-0.0, 4.07, 13.32], [-1.76, 5.09, 13.88], [-1.76, 3.05, 15.5], [-0.0, 4.07, 17.11], [-1.76, 5.09, 17.67], [-5.28, 1.02, 19.37], [-1.77, 5.08, 19.91], [-1.77, 3.06, 21.53], [-0.0, 4.07, 23.01], [-1.35, -0.75, 23.93], [-0.03, 1.0, 46.49], [-2.6, 2.48, 46.49], [-2.6, -0.48, 46.49], [-3.51, 4.05, 46.25], [-3.5, 1.0, 46.22], [-0.87, 2.52, 46.22], [-0.87, 5.58, 46.22], [-3.5, 4.05, 44.25], [-3.53, 1.0, 44.36], [-0.85, 2.55, 44.36], [-0.85, 5.55, 44.36], [-5.27, -2.06, 43.71], [-5.27, 1.0, 43.69], [-2.62, 2.52, 43.71], [-2.62, -0.52, 43.71], [-5.27, -2.05, 41.81], [-5.27, 1.0, 41.81], [-2.63, 2.52, 41.81], [-2.63, -0.53, 41.81], [-4.39, -0.53, 41.18], [-4.39, 2.52, 41.18], [-1.75, 4.05, 41.18], [-1.75, 1.0, 41.18], [-4.39, -0.53, 39.29], [-4.39, 2.52, 39.29], [-1.75, 4.05, 39.29], [-1.75, 1.0, 39.29], [-3.51, 4.05, 38.66], [-3.51, 1.0, 38.66], [-0.87, 2.52, 38.66], [-0.87, 5.57, 38.66], [-3.51, 4.05, 36.77], [-3.51, 1.0, 36.77], [-0.87, 2.52, 36.77], [-0.87, 5.57, 36.77], [-4.39, -0.53, 36.13], [-4.39, 2.52, 36.13], [-1.75, 4.05, 36.13], [-1.75, 1.0, 36.13], [-4.39, -0.53, 34.25], [-4.39, 2.52, 34.25], [-1.75, 4.05, 34.25], [-1.75, 1.0, 34.25], [-5.27, -2.06, 33.61], [-5.27, 1.0, 33.61], [-2.63, 2.52, 33.61], [-2.63, -0.53, 33.61], [-5.27, -2.05, 31.73], [-5.27, 1.0, 31.73], [-2.63, 2.52, 31.73], [-2.63, -0.53, 31.73], [-3.51, 4.05, 31.1], [-3.51, 1.0, 31.1], [-0.86, 2.52, 31.1], [-0.86, 5.57, 31.1], [-3.5, 4.04, 29.23], [-3.52, 1.0, 29.21], [-0.85, 2.53, 29.21], [-0.86, 5.56, 29.21], [-5.26, -2.06, 28.61], [-5.27, 0.99, 28.47], [-2.62, 2.52, 28.61], [-2.63, -0.53, 28.61], [-0.05, 0.97, 26.76], [-5.27, 0.99, 26.51], [-2.58, 2.47, 26.76], [-2.61, -0.46, 26.76], [-4.37, -0.63, 26.02], [-4.31, 2.59, 26.01], [-1.85, 4.07, 26.01], [-1.74, 0.99, 26.1], [-3.51, 4.06, 24.95]], "relaxed_positions_A": [[-1.76, 1.02, 7.27], [-3.52, 2.04, 7.86], [-3.52, 0.0, 9.46], [-1.76, 1.02, 11.09], [-3.52, 2.03, 11.63], [-1.76, 1.02, 13.32], [-3.52, 2.03, 13.88], [-3.52, 0.0, 15.5], [-1.76, 1.02, 17.11], [-3.52, 2.03, 17.67], [-1.76, 1.02, 19.38], [-3.53, 2.04, 19.93], [-3.52, 0.0, 21.53], [-1.76, 1.01, 22.93], [-3.51, 1.61, 23.91], [-3.52, -2.03, 7.27], [-5.28, -1.02, 7.86], [-5.28, -3.05, 9.46], [-3.52, 4.07, 11.09], [-5.28, -1.02, 11.63], [-3.52, -2.03, 13.32], [0.0, 2.03, 13.88], [0.0, 0.0, 15.5], [-3.52, -2.03, 17.11], [0.0, 2.03, 17.67], [-3.52, -2.04, 19.35], [-5.27, -1.02, 19.93], [-5.29, -3.05, 21.53], [-3.52, 4.06, 23.39], [-0.36, 2.22, 23.91], [-5.28, 1.02, 7.27], [-1.76, -1.02, 7.86], [-1.75, 3.06, 9.46], [-5.28, 1.02, 11.09], [-1.76, 5.09, 11.63], [0.0, 4.07, 13.32], [-1.76, 5.09, 13.88], [-1.76, 3.05, 15.5], [0.0, 4.07, 17.11], [-1.76, 5.09, 17.67], [-5.28, 1.02, 19.37], [-1.77, 5.08, 19.93], [-1.76, 3.05, 21.54], [0.0, 4.07, 23.02], [-1.4, -0.8, 23.92], [-0.04, 1.0, 46.59], [-2.6, 2.48, 46.58], [-2.6, -0.48, 46.59], [-3.51, 4.06, 46.35], [-3.5, 1.0, 46.32], [-0.87, 2.53, 46.32], [-0.87, 5.59, 46.32], [-3.51, 4.05, 44.35], [-3.54, 1.0, 44.45], [-0.85, 2.56, 44.46], [-0.85, 5.55, 44.46], [-5.28, -2.05, 43.81], [-5.27, 1.0, 43.78], [-2.63, 2.52, 43.81], [-2.63, -0.52, 43.8], [-5.27, -2.05, 41.91], [-5.27, 1.0, 41.91], [-2.63, 2.53, 41.91], [-2.63, -0.52, 41.91], [-4.39, -0.52, 41.27], [-4.39, 2.53, 41.27], [-1.75, 4.05, 41.27], [-1.75, 1.0, 41.27], [-4.4, -0.52, 39.39], [-4.4, 2.53, 39.39], [-1.75, 4.05, 39.39], [-1.75, 1.0, 39.39], [-3.52, 4.05, 38.76], [-3.52, 1.0, 38.76], [-0.87, 2.53, 38.76], [-0.87, 5.58, 38.76], [-3.52, 4.05, 36.87], [-3.52, 1.0, 36.87], [-0.87, 2.53, 36.87], [-0.87, 5.58, 36.87], [-4.4, -0.52, 36.23], [-4.4, 2.53, 36.23], [-1.75, 4.05, 36.23], [-1.75, 1.0, 36.23], [-4.39, -0.52, 34.35], [-4.39, 2.53, 34.35], [-1.75, 4.05, 34.35], [-1.75, 1.0, 34.35], [-5.28, -2.05, 33.71], [-5.28, 1.0, 33.71], [-2.63, 2.53, 33.71], [-2.63, -0.52, 33.71], [-5.27, -2.05, 31.83], [-5.27, 1.0, 31.83], [-2.63, 2.53, 31.83], [-2.63, -0.52, 31.83], [-3.51, 4.05, 31.2], [-3.51, 1.0, 31.2], [-0.87, 2.53, 31.2], [-0.87, 5.58, 31.2], [-3.51, 4.05, 29.33], [-3.53, 1.01, 29.3], [-0.86, 2.54, 29.3], [-0.87, 5.57, 29.3], [-5.27, -2.06, 28.7], [-5.28, 1.0, 28.56], [-2.63, 2.54, 28.7], [-2.64, -0.52, 28.71], [-0.06, 0.99, 26.85], [-5.28, 1.0, 26.58], [-2.58, 2.48, 26.85], [-2.62, -0.46, 26.85], [-4.37, -0.62, 26.1], [-4.32, 2.6, 26.1], [-1.85, 4.08, 26.1], [-1.75, 1.0, 26.19], [-3.52, 4.06, 25.05]], "largest_force_eV_per_A": 0.017}, "notes_on_the_results": {"warnings": ["The slab of SiC carries a field, by which its levels are put 0.19 eV lower at the interface than in its middle. The values are less sure for that.", "Alone, the slab of SiC has states deep in its gap, as a face that isn't fully reconstructed does. Its bare levels, the dipole and the work may therefore be far from a real surface's, and so may the line-up where the crystals hardly bond.", "The joined cell has rearranged, moving an atom of Si in SiC by 3.6 Å, and another search could end elsewhere.", "Alone, the slab of SiC has rearranged, moving an atom of Si by 2.0 Å. Its bare levels are that slab's, and the work is measured against it."]}, "run_times": ["structure search with the learned potential PET-MAD and D3 (117 atoms): 383 s on 16 vCPUs (AMD EPYC).", "r²SCAN+rVV10 potentials and edges of a bulk crystal in our DFT code, 2 runs (5 to 12 atoms): 5 to 10 s each on 16 vCPUs (AMD EPYC).", "HSE06 band edges of a bulk crystal in our DFT code, 2 runs (5 to 12 atoms): 5 to 13 s each on 16 vCPUs (AMD EPYC, Intel Xeon).", "r²SCAN+rVV10 relaxation of a slab in our DFT code, 7 runs (45 to 117 atoms): 63 to 555 s each on 16 vCPUs (AMD EPYC, Intel Xeon).", "r²SCAN+rVV10 single point of a slab in our DFT code, 7 runs (45 to 117 atoms): 27 to 129 s each on 16 vCPUs (AMD EPYC, Intel Xeon)."]}